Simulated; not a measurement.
{"formula": "WMo4Si3", "space_group": "I4/mcm", "property": "orbital make-up of the electronic states", "method": {"name": "r²SCAN, with Löwdin's projections of the states", "program": "our DFT code", "known_error": "In our tests on 61 crystals, our DFT code and VASP agreed within 0.05 eV on a centre and 1 point on a share nine times in ten, but another choice of orbitals often changes a share by 10 to 60% of itself, and typically moves a centre by 0.1 eV, or by 0.3 for an early metal's d and 0.7 for a metal's p."}, "notes": ["Our DFT code projects the states on free atoms' orbitals, made orthogonal by Löwdin's method, and our own script averages over energy, so counts and shares are approximate.", "A shell's centre is the mean energy of the middle 80% of its filled states, over all its element's atoms, and its marks are the means around their 10% and 90% points. Its count includes its share of the bonds, so a formally empty shell has one too.", "Energies are from the Fermi level, and states are counted down to −17 eV. A shell may have gaps between its marks, so its centre is a mean and needn't be a level. Weight in a distant band can pull a mark far out, and the centre too.", "Densities of states are of both spins, and are converged to about 5%, except beside narrow peaks and in dips. Those at the Fermi level are averaged over about 0.1 eV, so beside a steep edge they take in its tail.", "The rest of the states lies in shells that aren't named, such as most elements' outer s, or in no orbital, as between the atoms. Most metals' empty p shells aren't projected on, so their neighbours' counts and shares take in part of that weight.", "These states are calculated without spin–orbit coupling, which would split W 5d."], "structure": {"cell": {"a": 9.62, "c": 4.933}, "sites": [["W", "4b", 0, 0.5, 0.25], ["Mo", "16k", 0.0761, 0.2241, 0], ["Si", "4a", 0, 0, 0.25], ["Si", "8h", 0.1678, 0.6678, 0]], "relaxed_in": "r²SCAN", "starting_structure": "a guess, made by putting other elements into another crystal's structure, and relaxing or resizing it with learned potentials"}, "values": {"filled_shells": {"W 5d": {"electrons_per_atom": 5.1, "centre_eV": -3.51, "lower_mark_eV": -6.6, "upper_mark_eV": -0.9}, "Mo 4d": {"electrons_per_atom": 5.4, "centre_eV": -3.07, "lower_mark_eV": -6.4, "upper_mark_eV": -0.7}, "Si 3p": {"electrons_per_atom": 2.7, "centre_eV": -4.59, "lower_mark_eV": -7.3, "upper_mark_eV": -2.2}}, "states_at_the_fermi_level_per_eV_per_atom": 0.51, "mean_states_per_eV_per_atom_in_ranges_from_the_fermi_level": {"−1.5 to 0 eV": 0.49, "−0.3 to 0 eV": 0.44, "0 to 0.3 eV": 0.76, "0 to 1.5 eV": 0.71}, "shares_at_the_fermi_level_percent": {"Mo 4d": 78, "W 5d": 11, "Si 3p": 5, "the rest": 6}, "states_at_the_fermi_level_per_eV_per_atom_of_its_element": {"W 5d": 0.46, "Mo 4d": 0.79, "Si 3p": 0.063}}, "ground_state": {"method": "r²SCAN", "program": "our DFT code", "energy_above_hull_meV_per_atom": 4, "magnetic_order": "none"}, "notes_on_the_results": {"notes": ["Within 1.5 eV of the Fermi level the density of states, per eV and atom and averaged over about 0.1 eV, is highest (0.88) at +0.35 eV. It stays above half of that from −0.08 to +1.38 eV. Within 1.5 eV of the Fermi level it is lowest (0.37) at −1.25 eV."]}, "run_times": {"this_property": ["Our DFT code, r²SCAN single point with density of states (16 atoms, 8×8×8 k-mesh, 15×15×15 k-mesh for the density of states): 40 s on 16 vCPUs (AMD EPYC)."]}}